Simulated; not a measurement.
{"material": "I4/mcm Pt₃Ge(101) on P4₂/mnm TiO₂(101)", "family": "metals on semiconductors and insulators", "design": {"substrate": "TiO2", "film": "Pt3Ge", "fit": 1}, "method": "One abrupt interface between two stoichiometric slabs in vacuum, at 0 K, with the film strained to the substrate. Indices are on the axes of each space group's standard setting. Each crystal was relaxed beforehand in r²SCAN+rVV10 in VASP. The learned potential PET-MAD ranked its faces and endings, and with D3 chose the arrangement, and but for magnetic metals and some other magnets set the film's thinning and inner displacements and each slab's far face, which DFT holds as they are. r²SCAN+rVV10 in our DFT code (PAW, 480 eV, dipole correction) relaxed up to 6 Å on each side of the interface, and the same atoms of each slab alone, for up to three pairs of endings. The values are those of the pair with the highest work of separation less the cost of its two cuts, which is the potential's less what the bare slabs gain in DFT. Band edges are those of the unstrained bulk crystals in HSE06, plus any spin–orbit shift from r²SCAN in VASP, lined up by the atoms' potentials in each slab's middle, and followed to the interface along any field there.", "check_against_measurements": {"summary": "The barriers were compared with published measurements on 249 pairs, whatever face was measured and with a pair's two barriers related by its measured gap, and were 0.45 eV off for electrons and 0.53 for holes (root mean square), with the largest misses on wide gaps. Their differences between two substrates under one metal beat predicting none, though for electrons only narrowly without the gaps of over 5 eV, but those between two metals on one substrate didn't: they were 0.44 eV off against 0.38, though 70% of those measured at 0.2 eV or more had the right sign. The works were compared with those of 62 pairs, mostly from liquid drops on ceramics or glass and then raised by 28% (the median by which the solid metals' calculated surface energies exceed their liquids' measured surface tensions), and were 0.76 J/m² too high on average, most of all on nitrides, SiC and diamond, and their differences were worse than predicting none (1.04 against 0.54 J/m²). The dipole is unchecked. Where two metals' barriers were calculated to differ by 0.65 eV or more, the measured difference was typically a third of that, so a ranking of metals is the calculation's, and may not hold in real contacts. The 25 electron barriers that were calculated at 0.6 eV or less, with 1.5 eV or more for holes, were 0.5 eV too low on average. About a fifth of the library was added after this comparison: most of its magnets, ordered alloys and semimetals, every crystal of over 24 atoms, and those with Pr, Nd or a noble gas. Eleven electron barriers with those metals, seven of them Cr's, were then 0.77 eV off, or 0.43 without Cr on BN, which was 2.2 eV too low. Three more were stopped unfinished.", "properties": {"electron barrier": {"bar": "missed, with an error in a change of substrate of 0.63 eV, against a bar of 0.40 and 1.31 for predicting no change", "least_change_taken_as_resolved": "0.65 eV"}, "hole barrier": {"bar": "missed, with an error in a change of substrate of 0.80 eV, against a bar of 0.40 and 1.71 for predicting no change", "least_change_taken_as_resolved": "0.8 eV"}}, "failed": {"a barrier's change between two metals on one substrate": "an error of 0.44 eV, against a bar of 0.40 and 0.38 for predicting no change", "work of separation": "an error in a change of 1.04 J/m², against a bar of 0.45 and 0.54 for predicting no change"}}, "known_limit": "Against measurements of liquid metals on crystals with a gap, this method's works of separation did worse than predicting no change. They are those of ideal, clean faces, and can be many times the measured ones, above all on diamond, SiC and nitrides.", "warnings": ["Nothing tests whether the two crystals would react, or whether this interface could be grown. Other faces, endings or oxygen contents can give very different values."], "caution": "Some of these results are doubtful; see the notes after them.", "substrate": {"formula": "TiO2", "space_group": "P4_2/mnm", "lattice_lengths_A": [4.587, 4.587, 2.957], "face": "(101)", "cells_in_the_ending": 1, "outer_planes_before_relaxing": "O₂, Ti₂ at 0.8 Å, O₂ at 1.5 Å, O₂ at 2.5 Å", "hse06_gap_eV": 3.37, "r2scan_rvv10_gap_without_spin_orbit_coupling_eV": 2.21, "spin_orbit_coupling_included": false, "bare_ionisation_energy_eV": 7.54, "bare_electron_affinity_eV": 4.16}, "film": {"formula": "Pt3Ge", "space_group": "I4/mcm", "lattice_lengths_A": [5.519, 5.519, 7.98], "face": "(101)", "cells_in_the_ending": 1, "outer_planes_before_relaxing": "Pt₂Ge, Pt at 0.5 Å, Pt₂Ge at 2.4 Å, Pt at 2.8 Å", "note": "The lattice lengths are the unstrained crystal's, and the bare levels the strained film's.", "bare_work_function_eV": 5.4}, "fit": "2 cells of Pt₃Ge(101) on 2 of TiO₂(101), with [11-1] along [10-1], in 50.1 Å² and 144 atoms; the film is strained by −2.0% and −4.5% in the plane and +5.0% along its normal", "values": {"electron_barrier_eV": 0.58, "hole_barrier_eV": 2.8, "work_of_separation_J_per_m2": 1.33, "shortest_distance_across_A": 1.9, "interface_dipole_eV": 0.66}, "standard_errors": {"electron_barrier_eV": 0.2, "hole_barrier_eV": 0.2, "interface_dipole_eV": 0.2}, "definitions": {"electron_barrier_eV": "The substrate's conduction edge less the Fermi level.", "hole_barrier_eV": "The Fermi level less the substrate's valence edge.", "work_of_separation_J_per_m2": "The energy to part the interface into two relaxed slabs, with the film still strained.", "shortest_distance_across_A": "The shortest distance between an atom of the substrate and one of the film.", "interface_dipole_eV": "How far joining raises the film's levels against the substrate's, from where a common vacuum level puts them.", "standard_errors": "Rough allowances for tied endings, a field in a slab, charge in r²SCAN's bands or a semimetal's gap on the k-mesh. They aren't statistical, and leave out the method's own error."}, "search": ["the learned potential PET-MAD, with D3's dispersion, relaxed 32 placings, and has a work of separation of 1.42 J/m² for this one", "TiO₂ ends, before relaxing and in one cell of its face, in O₂, Ti₂ at 0.8 Å, O₂ at 1.5 Å, O₂ at 2.5 Å", "Pt₃Ge ends, before relaxing and in one cell of its face, in Pt₂Ge, Pt at 0.5 Å, Pt₂Ge at 2.4 Å, Pt at 2.8 Å"], "other_endings": [], "bonding": "shortest distance across 1.90 Å (Ge–O, the film's atom first); contacts within 1.17 times their covalent radii and 0.7 Å of both atoms' shortest: Ge–O 4.0 per nm² at 1.90–1.91 Å, Pt–O 4.0 per nm² at 2.13–2.14 Å, Pt–Ti 6.0 per nm² at 2.66–3.44 Å", "structure": {"cell_A": [[0.0, 5.458, 0.0], [-9.175, 0.0, 0.0], [0.0, 0.0, 46.08]], "symbols": "O O Ti Ti O O O O Ti Ti O O O O Ti Ti O O O O Ti Ti O O O O Ti Ti O O O O Ti Ti O O O O Ti Ti O O O O Ti Ti O O O O Ti Ti O O O O Ti Ti O O O O Ti Ti O O O O Ti Ti O O O O Ti Ti O O O O Ti Ti O O O O Ti Ti O O O O Ti Ti O O Pt Pt Ge Pt Pt Pt Ge Pt Pt Pt Ge Pt Pt Pt Ge Pt Pt Pt Ge Pt Pt Pt Ge Pt Pt Pt Ge Pt Pt Pt Ge Pt Pt Pt Ge Pt Pt Pt Ge Pt Pt Pt Ge Pt Pt Pt Ge Pt", "substrate_atoms": 96, "positions_from_the_learned_potential_A": [[-3.26, 4.52, 6.5], [-3.63, 1.8, 6.5], [-4.36, 0.34, 7.31], [-2.52, 3.07, 7.31], [-1.39, 1.43, 7.95], [-0.9, 4.16, 7.95], [-3.22, 2.94, 8.98], [-3.66, 0.21, 8.98], [-4.69, 4.09, 9.66], [-2.19, 1.36, 9.66], [-1.38, 5.3, 10.45], [-0.91, 2.57, 10.45], [-3.18, 1.35, 11.42], [-3.7, 4.08, 11.42], [-4.59, 2.55, 12.19], [-2.29, 5.28, 12.19], [-1.4, 3.73, 12.94], [-0.9, 1.0, 12.94], [-3.19, 5.24, 13.92], [-3.69, 2.51, 13.92], [-4.59, 0.95, 14.67], [-2.29, 3.68, 14.67], [-1.4, 2.12, 15.43], [-0.9, 4.85, 15.43], [-3.19, 3.63, 16.4], [-3.69, 0.91, 16.4], [-4.59, 4.81, 17.16], [-2.29, 2.08, 17.16], [-1.4, 0.52, 17.91], [-0.9, 3.25, 17.91], [-3.19, 2.03, 18.89], [-3.69, 4.76, 18.89], [-4.59, 3.2, 19.64], [-2.29, 0.48, 19.64], [-1.4, 4.38, 20.43], [-0.88, 1.64, 20.43], [-3.18, 0.45, 21.4], [-3.7, 3.18, 21.4], [-4.59, 1.71, 22.13], [-2.32, 4.43, 22.12], [-1.41, 2.74, 22.85], [-0.86, 0.01, 22.9], [-3.16, 4.3, 23.87], [-3.71, 1.58, 23.89], [-4.65, 5.39, 24.45], [-2.22, 2.66, 24.45], [-1.4, 1.16, 25.26], [-0.98, 3.9, 25.27], [-7.84, 4.52, 6.5], [-8.21, 1.8, 6.5], [-8.95, 0.34, 7.31], [-7.11, 3.07, 7.31], [-5.98, 1.43, 7.95], [-5.49, 4.16, 7.95], [-7.81, 2.94, 8.98], [-8.25, 0.21, 8.98], [-0.11, 4.09, 9.66], [-6.77, 1.36, 9.66], [-5.97, 5.3, 10.45], [-5.5, 2.57, 10.45], [-7.77, 1.35, 11.42], [-8.28, 4.08, 11.42], [0.0, 2.55, 12.19], [-6.88, 5.28, 12.19], [-5.98, 3.73, 12.94], [-5.49, 1.0, 12.94], [-7.78, 5.24, 13.92], [-8.28, 2.51, 13.92], [0.0, 0.95, 14.67], [-6.88, 3.68, 14.67], [-5.98, 2.12, 15.43], [-5.49, 4.85, 15.43], [-7.78, 3.63, 16.4], [-8.28, 0.91, 16.4], [0.0, 4.81, 17.16], [-6.88, 2.08, 17.16], [-5.98, 0.52, 17.91], [-5.49, 3.25, 17.91], [-7.78, 2.03, 18.89], [-8.28, 4.76, 18.89], [0.0, 3.2, 19.64], [-6.88, 0.48, 19.64], [-6.0, 4.37, 20.43], [-5.48, 1.65, 20.43], [-7.77, 0.42, 21.41], [-8.28, 3.16, 21.41], [-9.12, 1.55, 22.12], [-6.91, 4.26, 22.14], [-6.01, 2.75, 22.92], [-5.46, 0.02, 22.85], [-7.75, 4.3, 23.91], [-8.3, 1.58, 23.91], [-9.17, 5.3, 24.61], [-6.92, 2.57, 24.7], [-5.9, 1.16, 25.29], [-5.46, 3.89, 25.26], [-9.04, 1.56, 39.48], [-1.92, 5.22, 39.29], [-4.45, 1.22, 39.58], [-2.4, 2.45, 39.22], [-4.57, 2.64, 37.17], [-0.48, 2.65, 37.01], [-2.57, 3.99, 37.24], [-2.54, 0.92, 36.67], [-6.13, 1.5, 34.95], [-3.61, 2.53, 34.54], [-1.48, 1.19, 34.49], [-4.05, 5.24, 34.44], [-1.6, 2.73, 32.42], [-2.04, 5.43, 32.38], [-4.2, 1.32, 32.43], [-8.7, 1.0, 31.88], [-3.1, 1.53, 30.26], [-0.6, 2.62, 29.84], [-3.03, 3.94, 29.72], [-1.05, 5.33, 29.73], [-3.2, 5.39, 27.71], [-3.6, 2.62, 27.67], [-1.23, 1.21, 27.11], [-5.72, 0.89, 27.4], [-4.45, 4.29, 39.48], [-6.5, 2.49, 39.29], [-9.04, 3.95, 39.58], [-6.99, 5.18, 39.22], [-9.16, 5.37, 37.17], [-5.06, 5.38, 37.01], [-7.16, 1.26, 37.24], [-7.13, 3.65, 36.67], [-1.54, 4.23, 34.95], [-8.2, 5.26, 34.54], [-6.07, 3.92, 34.49], [-8.64, 2.51, 34.44], [-6.19, 5.46, 32.42], [-6.66, 2.7, 32.35], [-8.76, 4.06, 32.37], [-4.13, 3.73, 31.94], [-7.67, 4.33, 30.14], [-5.17, 5.28, 29.84], [-7.72, 1.28, 29.53], [-5.67, 2.53, 29.77], [-7.66, 2.84, 27.42], [-8.31, 0.02, 27.42], [-5.54, 3.96, 27.12], [-1.06, 3.6, 27.39]], "relaxed_positions_A": [[-3.26, 4.52, 6.5], [-3.63, 1.8, 6.5], [-4.36, 0.34, 7.31], [-2.52, 3.07, 7.31], [-1.39, 1.43, 7.95], [-0.9, 4.16, 7.95], [-3.22, 2.94, 8.98], [-3.66, 0.21, 8.98], [-4.69, 4.09, 9.66], [-2.19, 1.36, 9.66], [-1.38, 5.3, 10.45], [-0.91, 2.57, 10.45], [-3.18, 1.35, 11.42], [-3.7, 4.08, 11.42], [-4.59, 2.55, 12.19], [-2.29, 5.28, 12.19], [-1.4, 3.73, 12.94], [-0.9, 1.0, 12.94], [-3.19, 5.24, 13.92], [-3.69, 2.51, 13.92], [-4.59, 0.95, 14.67], [-2.29, 3.68, 14.67], [-1.4, 2.12, 15.43], [-0.9, 4.85, 15.43], [-3.19, 3.63, 16.4], [-3.69, 0.91, 16.4], [-4.59, 4.81, 17.16], [-2.29, 2.08, 17.16], [-1.4, 0.52, 17.91], [-0.9, 3.25, 17.91], [-3.19, 2.03, 18.89], [-3.69, 4.76, 18.89], [-4.59, 3.2, 19.64], [-2.29, 0.48, 19.64], [-1.39, 4.38, 20.4], [-0.88, 1.65, 20.4], [-3.18, 0.45, 21.37], [-3.7, 3.18, 21.37], [-4.6, 1.71, 22.14], [-2.3, 4.42, 22.12], [-1.41, 2.76, 22.84], [-0.88, 0.03, 22.89], [-3.19, 4.3, 23.83], [-3.7, 1.56, 23.85], [-4.66, 5.38, 24.44], [-2.22, 2.66, 24.46], [-1.38, 1.19, 25.25], [-1.01, 3.93, 25.24], [-7.84, 4.52, 6.5], [-8.21, 1.8, 6.5], [-8.95, 0.34, 7.31], [-7.11, 3.07, 7.31], [-5.98, 1.43, 7.95], [-5.49, 4.16, 7.95], [-7.81, 2.94, 8.98], [-8.25, 0.21, 8.98], [-0.11, 4.09, 9.66], [-6.77, 1.36, 9.66], [-5.97, 5.3, 10.45], [-5.5, 2.57, 10.45], [-7.77, 1.35, 11.42], [-8.28, 4.08, 11.42], [0.0, 2.55, 12.19], [-6.88, 5.28, 12.19], [-5.98, 3.73, 12.94], [-5.49, 1.0, 12.94], [-7.78, 5.24, 13.92], [-8.28, 2.51, 13.92], [0.0, 0.95, 14.67], [-6.88, 3.68, 14.67], [-5.98, 2.12, 15.43], [-5.49, 4.85, 15.43], [-7.78, 3.63, 16.4], [-8.28, 0.91, 16.4], [0.0, 4.81, 17.16], [-6.88, 2.08, 17.16], [-5.98, 0.52, 17.91], [-5.49, 3.25, 17.91], [-7.78, 2.03, 18.89], [-8.28, 4.76, 18.89], [0.0, 3.2, 19.64], [-6.88, 0.48, 19.64], [-6.0, 4.37, 20.4], [-5.49, 1.66, 20.4], [-7.77, 0.43, 21.38], [-8.28, 3.16, 21.38], [-9.12, 1.54, 22.13], [-6.91, 4.24, 22.14], [-5.99, 2.76, 22.9], [-5.48, 0.04, 22.84], [-7.77, 4.31, 23.9], [-8.27, 1.59, 23.89], [-9.15, 5.33, 24.65], [-6.94, 2.59, 24.78], [-5.89, 1.16, 25.27], [-5.48, 3.91, 25.26], [-9.07, 1.54, 39.44], [-1.95, 5.19, 39.25], [-4.48, 1.2, 39.54], [-2.43, 2.43, 39.18], [-4.6, 2.62, 37.13], [-0.51, 2.63, 36.97], [-2.6, 3.97, 37.2], [-2.57, 0.9, 36.63], [-6.16, 1.48, 34.91], [-3.64, 2.51, 34.5], [-1.51, 1.17, 34.44], [-4.08, 5.22, 34.4], [-1.63, 2.71, 32.38], [-2.07, 5.4, 32.32], [-4.21, 1.29, 32.35], [-8.73, 0.99, 31.85], [-3.04, 1.54, 30.2], [-0.53, 2.61, 29.78], [-2.98, 3.96, 29.72], [-0.99, 5.32, 29.67], [-3.21, 5.43, 27.69], [-3.58, 2.66, 27.61], [-1.22, 1.25, 27.14], [-5.71, 0.97, 27.38], [-4.48, 4.27, 39.44], [-6.53, 2.46, 39.25], [-9.07, 3.93, 39.54], [-7.02, 5.16, 39.18], [-9.19, 5.35, 37.13], [-5.09, 5.36, 36.97], [-7.19, 1.24, 37.2], [-7.16, 3.63, 36.63], [-1.57, 4.21, 34.91], [-8.23, 5.24, 34.5], [-6.1, 3.89, 34.44], [-8.67, 2.49, 34.4], [-6.21, 5.43, 32.38], [-6.68, 2.68, 32.29], [-8.78, 4.03, 32.28], [-4.16, 3.71, 31.92], [-7.63, 4.33, 30.06], [-5.13, 5.3, 29.82], [-7.64, 1.28, 29.51], [-5.61, 2.55, 29.72], [-7.69, 2.85, 27.32], [-8.3, 0.04, 27.34], [-5.56, 4.0, 27.17], [-1.07, 3.67, 27.36]], "largest_force_eV_per_A": 0.062}, "notes_on_the_results": {"warnings": ["The Fermi level has reached r²SCAN's own conduction band, whose carriers hold it back, so the barriers are less sure. The edges are read just behind the relaxed atoms.", "In the joined cell, through much of the slab of Pt₃Ge, some distances between neighbours have changed by about 0.4 Å beyond any strain, so it may no longer have the structure that is named."]}, "run_times": ["structure search with the learned potential PET-MAD and D3 (144 atoms): 215 s on 16 vCPUs (Intel Xeon).", "r²SCAN+rVV10 potentials and edges of a bulk crystal in our DFT code (6 atoms): 4 s on 16 vCPUs (AMD EPYC).", "HSE06 band edges of a bulk crystal in our DFT code (6 atoms): 6 s on 16 vCPUs (AMD EPYC).", "r²SCAN+rVV10 relaxation of a slab in our DFT code, 3 runs (48 to 144 atoms): 67 to 319 s each on 16 vCPUs (AMD EPYC, Intel Xeon).", "r²SCAN+rVV10 single point of a slab in our DFT code, 3 runs (48 to 144 atoms): 82 to 461 s each on 16 vCPUs (AMD EPYC, Intel Xeon)."]}